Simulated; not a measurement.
{"material": "Pbam Y₄C₅(010) on P-3m1 CaMg₂Bi₂(0001)", "family": "metals on semiconductors and insulators", "design": {"substrate": "CaMg2Bi2", "film": "Y4C5", "fit": 1}, "method": "One abrupt interface between two stoichiometric slabs in vacuum, at 0 K, with the film strained to the substrate. Indices are on the axes of each space group's standard setting. Each crystal was relaxed beforehand in r²SCAN+rVV10 in VASP. The learned potential PET-MAD ranked its faces and endings, and with D3 chose the arrangement, and but for magnetic metals and some other magnets set the film's thinning and inner displacements and each slab's far face, which DFT holds as they are. r²SCAN+rVV10 in our DFT code (PAW, 480 eV, dipole correction) relaxed up to 6 Å on each side of the interface, and the same atoms of each slab alone, for up to three pairs of endings. The values are those of the pair with the highest work of separation less the cost of its two cuts, which is the potential's less what the bare slabs gain in DFT. Band edges are those of the unstrained bulk crystals in HSE06, plus any spin–orbit shift, lined up by the atoms' potentials in each slab's middle, and followed to the interface along any field there. The spin–orbit shifts of CaMg₂Bi₂ are HSE06's own, on that build. They're how far the whole zone's edges move, against the mean potential, when the coupling is turned on.", "check_against_measurements": {"summary": "The barriers were compared with published measurements on 249 pairs, whatever face was measured and with a pair's two barriers related by its measured gap, and were 0.45 eV off for electrons and 0.53 for holes (root mean square), with the largest misses on wide gaps. Their differences between two substrates under one metal beat predicting none, though for electrons only narrowly without the gaps of over 5 eV, but those between two metals on one substrate didn't: they were 0.44 eV off against 0.38, though 70% of those measured at 0.2 eV or more had the right sign. The works were compared with those of 62 pairs, mostly from liquid drops on ceramics or glass and then raised by 28% (the median by which the solid metals' calculated surface energies exceed their liquids' measured surface tensions), and were 0.76 J/m² too high on average, most of all on nitrides, SiC and diamond, and their differences were worse than predicting none (1.04 against 0.54 J/m²). The dipole is unchecked. Where two metals' barriers were calculated to differ by 0.65 eV or more, the measured difference was typically a third of that, so a ranking of metals is the calculation's, and may not hold in real contacts. The 25 electron barriers that were calculated at 0.6 eV or less, with 1.5 eV or more for holes, were 0.5 eV too low on average. About a fifth of the library was added after this comparison: most of its magnets, ordered alloys and semimetals, every crystal of over 24 atoms, and those with Pr, Nd or a noble gas. Eleven electron barriers with those metals, seven of them Cr's, were then 0.77 eV off, or 0.43 without Cr on BN, which was 2.2 eV too low. Three more were stopped unfinished.", "properties": {"electron barrier": {"bar": "missed, with an error in a change of substrate of 0.63 eV, against a bar of 0.40 and 1.31 for predicting no change", "least_change_taken_as_resolved": "0.65 eV"}, "hole barrier": {"bar": "missed, with an error in a change of substrate of 0.80 eV, against a bar of 0.40 and 1.71 for predicting no change", "least_change_taken_as_resolved": "0.8 eV"}}, "failed": {"a barrier's change between two metals on one substrate": "an error of 0.44 eV, against a bar of 0.40 and 0.38 for predicting no change", "work of separation": "an error in a change of 1.04 J/m², against a bar of 0.45 and 0.54 for predicting no change"}}, "known_limit": "Against measurements of liquid metals on crystals with a gap, this method's works of separation did worse than predicting no change. They are those of ideal, clean faces, and can be many times the measured ones, above all on diamond, SiC and nitrides.", "warnings": ["Nothing tests how far the two crystals would react in time, or whether this interface could be grown. Other faces, endings or oxygen contents can give very different values."], "caution": "Some of these results are doubtful; see the notes after them.", "substrate": {"formula": "CaMg2Bi2", "space_group": "P-3m1", "lattice_lengths_A": [4.734, 4.734, 7.651], "face": "(0001)", "cells_in_the_ending": 1, "outer_planes_before_relaxing": "Mg, Bi at 1.0 Å, Ca at 2.8 Å", "on_the_relaxed_bare_face": "each element's outermost atom lies at a depth of 0.0 Å for Mg, 0.6 Å for Bi and 2.6 Å for Ca", "hse06_gap_eV": 0.5, "r2scan_rvv10_gap_without_spin_orbit_coupling_eV": 1.05, "spin_orbit_coupling_included": true, "bare_ionisation_energy_eV": 3.22, "bare_electron_affinity_eV": 2.72}, "film": {"formula": "Y4C5", "space_group": "Pbam", "lattice_lengths_A": [6.567, 11.939, 3.661], "face": "(010)", "cells_in_the_ending": 1, "outer_planes_before_relaxing": "C, Y at 0.5 Å, C at 0.9 Å, C at 1.3 Å", "on_the_relaxed_bare_face": "each element's outermost atom lies at a depth of 0.0 Å for C and 0.2 Å for Y", "note": "The lattice lengths are the unstrained crystal's, and the bare levels the strained film's.", "bare_work_function_eV": 2.78}, "fit": "6 cells of Y₄C₅(010) on 7 of CaMg₂Bi₂(0001), with [10-3] along [5-4-10], in 135.9 Å² and 213 atoms; the film is strained by −1.2% and −4.6% in the plane and +1.7% along its normal", "values": {"electron_barrier_eV": null, "hole_barrier_eV": null, "work_of_separation_J_per_m2": 1.52, "shortest_distance_across_A": 2.07, "interface_dipole_eV": null}, "standard_errors": {"electron_barrier_eV": null, "hole_barrier_eV": null, "interface_dipole_eV": null}, "definitions": {"electron_barrier_eV": "The substrate's conduction edge less the Fermi level.", "hole_barrier_eV": "The Fermi level less the substrate's valence edge.", "work_of_separation_J_per_m2": "The energy to part the interface into two relaxed slabs, with the film still strained.", "shortest_distance_across_A": "The shortest distance between an atom of the substrate and one of the film.", "interface_dipole_eV": "How far joining raises the film's levels against the substrate's, from where a common vacuum level puts them.", "standard_errors": "Rough allowances for tied endings, a field in a slab, charge in r²SCAN's bands or a semimetal's gap on the k-mesh. They aren't statistical, and leave out the method's own error."}, "search": ["the learned potential PET-MAD, with D3's dispersion, relaxed 48 placings of 2 pairs of endings, and has a work of separation of 1.67 J/m² for this one", "CaMg₂Bi₂ ends, before relaxing and in one cell of its face, in Mg, Bi at 1.0 Å, Ca at 2.8 Å", "Y₄C₅ ends, before relaxing and in one cell of its face, in C, Y at 0.5 Å, C at 0.9 Å, C at 1.3 Å"], "other_endings": null, "bonding": "shortest distance across 2.07 Å (C–Mg, the film's atom first); contacts within 1.17 times their covalent radii and 0.7 Å of both atoms' shortest: C–Mg 6.6 per nm² at 2.07–2.38 Å, Y–Bi 6.6 per nm² at 3.19–3.83 Å", "structure": {"cell_A": [[-2.367, 12.3, 0.0], [-9.468, -8.2, 0.0], [0.0, 0.0, 48.0]], "symbols": "Mg Bi Ca Bi Mg Mg Bi Ca Bi Mg Mg Bi Ca Bi Mg Mg Bi Ca Bi Mg Mg Bi Ca Bi Mg Mg Bi Ca Bi Mg Mg Bi Ca Bi Mg Mg Bi Ca Bi Mg Mg Bi Ca Bi Mg Mg Bi Ca Bi Mg Mg Bi Ca Bi Mg Mg Bi Ca Bi Mg Mg Bi Ca Bi Mg Mg Bi Ca Bi Mg Mg Bi Ca Bi Mg Mg Bi Ca Bi Mg Mg Bi Ca Bi Mg Mg Bi Ca Bi Mg Mg Bi Ca Bi Mg Mg Bi Ca Bi Mg Mg Bi Ca Bi Mg Y C Y C Y C C Y C Y C Y C Y C C Y C Y C Y C Y C C Y C Y C Y C Y C C Y C Y C Y C Y C C Y C Y C Y C Y C C Y C Y C Y C Y C C Y C Y C Y C Y C C Y C Y C Y C Y C C Y C Y C Y C Y C C Y C Y C Y C Y C C Y C Y C Y C Y C C Y C", "substrate_atoms": 105, "positions_from_the_learned_potential_A": [[-4.74, -2.73, 7.41], [-7.1, -1.36, 8.03], [-7.1, -4.1, 9.99], [-4.73, -2.73, 11.85], [-7.1, -1.37, 12.85], [-4.73, -2.73, 14.82], [-7.1, -1.37, 15.81], [-7.1, -4.1, 17.66], [-4.73, -2.73, 19.5], [-7.1, -1.37, 20.5], [-4.73, -2.73, 22.47], [-7.11, -1.37, 23.49], [-7.06, -4.05, 25.46], [-4.61, -2.53, 27.37], [-7.07, -1.37, 28.31], [-7.1, 1.37, 7.41], [-9.47, 2.74, 8.03], [-9.46, 0.0, 9.99], [-7.1, 1.37, 11.85], [-9.47, 2.73, 12.85], [-7.1, 1.37, 14.82], [-9.47, 2.73, 15.81], [-9.47, -0.0, 17.66], [-7.1, 1.37, 19.5], [-9.47, 2.73, 20.5], [-7.1, 1.37, 22.47], [-9.46, 2.69, 23.45], [-9.45, -0.06, 25.42], [-6.79, 1.39, 27.41], [-9.24, 1.62, 28.84], [-2.37, 1.37, 7.41], [-4.73, 2.74, 8.03], [-4.73, 0.0, 9.99], [-2.37, 1.37, 11.85], [-4.73, 2.73, 12.85], [-2.37, 1.37, 14.82], [-4.73, 2.73, 15.81], [-4.73, -0.0, 17.66], [-2.37, 1.37, 19.5], [-4.73, 2.73, 20.5], [-2.37, 1.37, 22.47], [-4.76, 2.73, 23.45], [-4.74, -0.02, 25.34], [-2.29, 1.18, 27.0], [-4.6, 3.4, 28.32], [-4.74, 5.47, 7.41], [-7.1, 6.84, 8.03], [-7.1, 4.1, 9.99], [-4.73, 5.47, 11.85], [-7.1, 6.83, 12.85], [-4.73, 5.47, 14.82], [-7.1, 6.83, 15.81], [-7.1, 4.1, 17.66], [-4.73, 5.47, 19.5], [-7.1, 6.83, 20.5], [-4.73, 5.47, 22.47], [-7.12, 6.84, 23.48], [-7.29, 3.98, 25.41], [-4.89, 5.54, 26.54], [-6.92, 7.04, 28.04], [-9.47, 5.47, 7.41], [-9.47, -5.46, 8.03], [-11.83, 4.1, 9.99], [-9.47, 5.47, 11.85], [-9.47, -5.47, 12.85], [-9.47, 5.47, 14.82], [-9.47, -5.47, 15.81], [0.0, 0.0, 17.66], [-9.47, 5.47, 19.5], [-9.47, -5.47, 20.5], [-9.47, 5.47, 22.47], [-9.44, -5.45, 23.46], [-11.79, 4.08, 25.11], [-9.51, 5.49, 27.35], [-1.61, 3.18, 28.89], [-9.47, -2.73, 7.41], [-2.37, 6.84, 8.03], [-2.36, 4.1, 9.99], [-9.47, -2.73, 11.85], [-2.37, 6.83, 12.85], [-9.47, -2.73, 14.82], [-2.37, 6.83, 15.81], [-2.37, 4.1, 17.66], [-9.47, -2.73, 19.5], [-2.37, 6.83, 20.5], [-9.47, -2.73, 22.47], [-2.35, 6.84, 23.46], [-2.34, 4.03, 25.27], [-9.64, -2.83, 27.39], [-2.92, 6.58, 28.13], [-2.37, 9.57, 7.41], [-2.37, -1.36, 8.03], [-4.73, 8.2, 9.99], [-2.37, 9.57, 11.85], [-2.37, -1.37, 12.85], [-2.37, 9.57, 14.82], [-2.37, -1.37, 15.81], [-4.73, 8.2, 17.66], [-2.37, 9.57, 19.5], [-2.37, -1.37, 20.5], [-2.37, 9.57, 22.47], [-2.38, -1.34, 23.41], [-4.76, 8.39, 25.31], [-2.34, 9.51, 27.14], [-11.83, 4.06, 28.36], [-6.4, -0.9, 40.59], [-1.76, 5.5, 40.07], [-8.83, -3.0, 39.64], [-7.13, -1.54, 38.3], [-6.97, 0.99, 37.75], [-9.31, -3.42, 37.39], [-6.98, -1.4, 36.98], [-9.35, -1.06, 36.49], [-9.55, -3.63, 36.09], [-6.45, -0.93, 34.71], [-8.84, -0.6, 34.16], [-8.74, -2.98, 33.61], [-5.76, -0.28, 32.42], [-8.19, -0.05, 31.9], [-8.06, -2.49, 31.38], [-5.19, -0.33, 31.25], [-10.33, -2.07, 30.44], [-7.65, -2.06, 30.22], [-1.67, 3.2, 40.59], [-6.5, 1.4, 40.07], [-4.09, 1.1, 39.64], [-2.4, 2.56, 38.3], [-2.24, 5.09, 37.75], [-4.58, 0.68, 37.39], [-2.24, 2.7, 36.98], [-4.61, 3.04, 36.49], [-4.82, 0.47, 36.09], [-1.71, 3.19, 34.66], [-4.05, 3.54, 34.11], [-4.01, 1.17, 33.51], [-0.94, 3.87, 32.17], [-3.42, 4.15, 31.73], [-3.47, 1.74, 31.17], [-0.79, 3.69, 30.86], [-5.96, 1.88, 30.53], [-3.44, 2.29, 29.97], [-6.4, 8.66, 40.59], [-8.87, -5.43, 40.07], [-8.83, 6.57, 39.64], [-7.13, 8.02, 38.3], [-4.61, -1.74, 37.75], [-9.31, 6.14, 37.39], [-6.98, 8.17, 36.98], [-6.98, -3.8, 36.49], [-9.55, 5.94, 36.09], [-6.42, 8.6, 34.71], [-6.4, -3.33, 34.13], [-8.74, 6.63, 33.53], [-5.64, 9.17, 32.45], [-5.64, -2.74, 31.8], [-8.09, 7.12, 31.26], [-3.05, -2.63, 31.27], [-7.86, -4.7, 29.83], [-7.62, 7.21, 30.05], [-11.13, 4.56, 40.59], [-4.13, -1.33, 40.07], [-4.09, 10.67, 39.64], [-2.4, 12.12, 38.3], [-9.34, -5.84, 37.75], [-4.58, 10.24, 37.39], [-11.71, 4.07, 36.98], [-2.25, 0.3, 36.49], [-4.82, 10.04, 36.09], [-11.19, 4.53, 34.72], [-1.72, 0.81, 34.13], [-4.07, 10.73, 33.59], [-10.47, 5.15, 32.5], [-1.04, 1.38, 31.8], [-3.52, 11.26, 31.36], [-7.86, -6.73, 31.29], [-3.3, -0.53, 29.73], [-3.12, 11.64, 30.17], [-4.03, 5.93, 40.59], [-8.87, 4.14, 40.07], [-6.46, 3.83, 39.64], [-4.77, 5.29, 38.3], [-4.61, 7.82, 37.75], [-6.94, 3.41, 37.39], [-4.61, 5.43, 36.98], [-6.98, 5.77, 36.49], [-7.18, 3.2, 36.09], [-4.09, 5.88, 34.74], [-6.39, 6.23, 34.11], [-6.43, 3.86, 33.61], [-3.11, 6.74, 31.7], [-5.69, 6.78, 31.73], [-5.87, 4.33, 31.36], [-3.33, 6.55, 30.39], [-8.13, 4.71, 30.14], [-5.64, 4.3, 30.08], [-8.77, 1.83, 40.59], [-4.13, 8.24, 40.07], [-1.72, 7.93, 39.64], [-9.5, 1.19, 38.3], [-9.34, 3.72, 37.75], [-2.21, 7.51, 37.39], [-9.34, 1.33, 36.98], [-2.25, 9.87, 36.49], [-2.45, 7.3, 36.09], [-8.83, 1.8, 34.7], [-11.19, 2.13, 34.17], [-1.76, 7.93, 33.65], [-8.04, 2.54, 32.06], [-10.57, 2.72, 31.87], [-10.62, 0.25, 31.52], [-8.34, 2.38, 30.76], [-3.25, 9.03, 30.14], [-10.23, 0.46, 30.28]], "relaxed_positions_A": [[-4.74, -2.73, 7.41], [-7.1, -1.36, 8.03], [-7.1, -4.1, 9.99], [-4.73, -2.73, 11.85], [-7.1, -1.37, 12.85], [-4.73, -2.73, 14.82], [-7.1, -1.37, 15.81], [-7.1, -4.1, 17.66], [-4.73, -2.73, 19.5], [-7.1, -1.37, 20.5], [-4.73, -2.73, 22.47], [-7.1, -1.36, 23.51], [-7.07, -4.0, 25.48], [-4.55, -2.44, 27.35], [-7.03, -1.39, 28.36], [-7.1, 1.37, 7.41], [-9.47, 2.74, 8.03], [-9.46, 0.0, 9.99], [-7.1, 1.37, 11.85], [-9.47, 2.73, 12.85], [-7.1, 1.37, 14.82], [-9.47, 2.73, 15.81], [-9.47, 0.0, 17.66], [-7.1, 1.37, 19.5], [-9.47, 2.73, 20.5], [-7.1, 1.37, 22.47], [-9.46, 2.69, 23.47], [-9.55, -0.11, 25.29], [-6.77, 1.54, 27.67], [-9.46, 1.27, 28.5], [-2.37, 1.37, 7.41], [-4.73, 2.74, 8.03], [-4.73, 0.0, 9.99], [-2.37, 1.37, 11.85], [-4.73, 2.73, 12.85], [-2.37, 1.37, 14.82], [-4.73, 2.73, 15.81], [-4.73, 0.0, 17.66], [-2.37, 1.37, 19.5], [-4.73, 2.73, 20.5], [-2.37, 1.37, 22.47], [-4.75, 2.73, 23.47], [-4.73, 0.05, 25.36], [-2.22, 1.16, 27.07], [-4.28, 3.29, 28.39], [-4.74, 5.47, 7.41], [-7.1, 6.84, 8.03], [-7.1, 4.1, 9.99], [-4.73, 5.47, 11.85], [-7.1, 6.83, 12.85], [-4.73, 5.47, 14.82], [-7.1, 6.83, 15.81], [-7.1, 4.1, 17.66], [-4.73, 5.47, 19.5], [-7.1, 6.83, 20.5], [-4.73, 5.47, 22.47], [-7.13, 6.84, 23.48], [-7.23, 4.02, 25.39], [-4.84, 5.5, 26.66], [-6.8, 7.15, 28.02], [-9.47, 5.47, 7.41], [-9.47, -5.46, 8.03], [-11.83, 4.1, 9.99], [-9.47, 5.47, 11.85], [-9.47, -5.47, 12.85], [-9.47, 5.47, 14.82], [-9.47, -5.47, 15.81], [0.0, 0.0, 17.66], [-9.47, 5.47, 19.5], [-9.47, -5.47, 20.5], [-9.47, 5.47, 22.47], [-9.43, -5.45, 23.46], [-11.78, 4.08, 25.12], [-9.45, 5.57, 27.31], [-1.33, 3.11, 28.96], [-9.47, -2.73, 7.41], [-2.37, 6.84, 8.03], [-2.36, 4.1, 9.99], [-9.47, -2.73, 11.85], [-2.37, 6.83, 12.85], [-9.47, -2.73, 14.82], [-2.37, 6.83, 15.81], [-2.37, 4.1, 17.66], [-9.47, -2.73, 19.5], [-2.37, 6.83, 20.5], [-9.47, -2.73, 22.47], [-2.37, 6.82, 23.45], [-2.3, 4.03, 25.32], [-9.55, -2.78, 27.46], [-2.86, 6.39, 28.38], [-2.37, 9.57, 7.41], [-2.37, -1.36, 8.03], [-4.73, 8.2, 9.99], [-2.37, 9.57, 11.85], [-2.37, -1.37, 12.85], [-2.37, 9.57, 14.82], [-2.37, -1.37, 15.81], [-4.73, 8.2, 17.66], [-2.37, 9.57, 19.5], [-2.37, -1.37, 20.5], [-2.37, 9.57, 22.47], [-2.38, -1.34, 23.43], [-4.78, 8.32, 25.24], [-2.49, 9.45, 27.16], [-11.63, 4.03, 28.4], [-6.07, -1.04, 40.69], [-1.43, 5.37, 40.17], [-8.49, -3.13, 39.73], [-6.8, -1.68, 38.4], [-6.64, 0.86, 37.84], [-8.98, -3.56, 37.48], [-6.64, -1.53, 37.07], [-9.02, -1.2, 36.58], [-9.22, -3.76, 36.18], [-6.1, -1.09, 34.79], [-8.5, -0.79, 34.24], [-8.43, -3.17, 33.71], [-5.43, -0.43, 32.5], [-7.88, -0.24, 32.03], [-7.78, -2.66, 31.44], [-4.85, -0.45, 31.33], [-10.13, -2.19, 30.62], [-7.43, -2.23, 30.27], [-1.33, 3.06, 40.69], [-6.17, 1.27, 40.17], [-3.76, 0.97, 39.73], [-2.07, 2.42, 38.4], [-1.91, 4.96, 37.84], [-4.24, 0.54, 37.48], [-1.91, 2.57, 37.07], [-4.28, 2.9, 36.58], [-4.48, 0.34, 36.18], [-1.4, 3.05, 34.75], [-3.74, 3.4, 34.19], [-3.69, 1.02, 33.59], [-0.64, 3.71, 32.26], [-3.13, 3.98, 31.84], [-3.12, 1.57, 31.24], [-0.46, 3.58, 30.95], [-5.67, 1.73, 30.66], [-3.21, 2.13, 30.04], [-6.07, 8.53, 40.69], [-8.53, -5.56, 40.17], [-8.49, 6.43, 39.73], [-6.8, 7.89, 38.4], [-4.27, -1.88, 37.84], [-8.98, 6.01, 37.48], [-6.64, 8.03, 37.07], [-6.65, -3.93, 36.58], [-9.22, 5.8, 36.18], [-6.1, 8.48, 34.78], [-6.08, -3.46, 34.21], [-8.43, 6.5, 33.59], [-5.32, 9.08, 32.5], [-5.36, -2.87, 31.86], [-7.8, 7.02, 31.29], [-2.81, -2.73, 31.31], [-7.64, -4.86, 29.96], [-7.34, 7.1, 30.07], [-10.8, 4.43, 40.69], [-3.8, -1.46, 40.17], [-3.76, 10.53, 39.73], [-2.07, 11.99, 38.4], [-9.01, -5.98, 37.84], [-4.24, 10.11, 37.48], [-11.38, 3.93, 37.07], [-1.91, 0.17, 36.58], [-4.48, 9.9, 36.18], [-10.86, 4.41, 34.81], [-1.4, 0.66, 34.22], [-3.7, 10.57, 33.67], [-10.13, 5.06, 32.56], [-0.7, 1.25, 31.94], [-3.12, 11.16, 31.45], [-7.38, -7.07, 31.33], [-3.01, -0.7, 29.77], [-2.79, 11.55, 30.25], [-3.7, 5.8, 40.69], [-8.53, 4.0, 40.17], [-6.13, 3.7, 39.73], [-4.43, 5.16, 38.4], [-4.27, 7.69, 37.84], [-6.61, 3.28, 37.48], [-4.28, 5.3, 37.07], [-6.65, 5.64, 36.58], [-6.85, 3.07, 36.18], [-3.77, 5.75, 34.78], [-6.09, 6.11, 34.19], [-6.11, 3.75, 33.69], [-2.87, 6.53, 31.93], [-5.4, 6.66, 31.82], [-5.55, 4.24, 31.41], [-3.12, 6.49, 30.6], [-7.78, 4.54, 29.84], [-5.22, 4.24, 30.15], [-8.43, 1.7, 40.69], [-3.8, 8.1, 40.17], [-1.39, 7.8, 39.73], [-9.17, 1.06, 38.4], [-9.01, 3.59, 37.84], [-1.87, 7.38, 37.48], [-9.01, 1.2, 37.07], [-1.91, 9.74, 36.58], [-2.12, 7.17, 36.18], [-8.5, 1.62, 34.81], [-10.83, 2.01, 34.28], [-1.41, 7.81, 33.73], [-7.71, 2.17, 32.54], [-10.17, 2.62, 31.98], [-10.23, 0.19, 31.59], [-7.76, 2.76, 31.38], [-2.96, 8.92, 30.3], [-9.9, 0.43, 30.34]], "largest_force_eV_per_A": 0.06}, "notes_on_the_results": {"warnings": ["The joined cell has rearranged, moving an atom of Mg in CaMg₂Bi₂ by 2.9 Å, and another search could end elsewhere.", "The comparison with measurements had no search of the whole zone, and took every spin–orbit shift from r²SCAN, so it doesn't test how the edges of CaMg₂Bi₂ are found here."], "why_null": "Values of electron_barrier_eV, hole_barrier_eV, interface_dipole_eV and other_endings that aren't known to be sound are left out."}, "run_times": ["structure search with the learned potential PET-MAD and D3 (213 atoms): 419 s on 16 vCPUs (Intel Xeon).", "r²SCAN+rVV10 potentials and edges of a bulk crystal in our DFT code (5 atoms): 5 s on 16 vCPUs (AMD EPYC).", "HSE06 band edges of a bulk crystal in our DFT code (5 atoms): 15 s on 16 vCPUs (AMD EPYC).", "r²SCAN+rVV10 relaxation of a slab in our DFT code, 6 runs (105 to 213 atoms): 75 to 2,684 s each on 16 vCPUs (AMD EPYC, Intel Xeon).", "r²SCAN+rVV10 single point of a slab in our DFT code, 2 runs (213 atoms): 391 to 691 s each on 60 vCPUs (AMD EPYC).", "r²SCAN+rVV10 single point of a slab in our DFT code, 3 runs (105 to 108 atoms): 94 to 186 s each on 16 vCPUs (AMD EPYC).", "HSE06 band edges of CaMg₂Bi₂, at listed points and over the zone, in our DFT code (5 atoms): 13 s on 16 vCPUs (AMD EPYC).", "HSE06 band edges of CaMg₂Bi₂ over the zone, without and with spin–orbit coupling, each started from r²SCAN, in our DFT code (5 atoms): 109 s on 16 vCPUs (Intel Xeon)."]}